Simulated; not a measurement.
{"material": "P4/nmm PrOI(001) on Fm-3m NiO(100)", "family": "junctions of semiconductors and insulators", "design": {"substrate": "NiO", "film": "PrOI", "fit": 1}, "method": "One abrupt interface between two stoichiometric slabs in vacuum, at 0 K, with the film strained to the substrate. Indices are on the axes of each space group's standard setting. Each crystal was relaxed beforehand in r²SCAN+rVV10 in VASP. The learned potential PET-MAD ranked its faces and endings, and with D3 chose the arrangement, and but for magnetic metals and some other magnets set the film's thinning and inner displacements and each slab's far face, which DFT holds as they are. r²SCAN+rVV10 in our DFT code (PAW, 480 eV, dipole correction) relaxed up to 6 Å on each side of the interface, and the same atoms of each slab alone, for up to three pairs of endings. The values are those of the pair with the highest work of separation less the cost of its two cuts, which is the potential's less what the bare slabs gain in DFT. Band edges are those of the unstrained bulk crystals in HSE06, plus any spin–orbit shift from r²SCAN in VASP, lined up by the atoms' potentials in each slab's middle, and followed to the interface along any field there.", "check_against_measurements": {"summary": "The valence offsets were compared with published measurements on 103 pairs, whatever face was measured, and the conduction offsets on 40, many of them derived from measured gaps. They were 0.91 and 0.93 eV off (root mean square). Half of the valence offsets were within 0.38 eV, but 19 missed by over 1 eV, and the worst by 3.9 eV. Sorted afterwards, those with a face that is said to be made neutral by a partly filled plane, or with a warning of a field, did no better than predicting no change, and those with a gap of over 6 eV were about 1.2 eV off. The work and the dipole are unchecked. About a fifth of the library was added after this comparison: most of its magnets, ordered alloys and semimetals, every crystal of over 24 atoms, and those with Pr, Nd or a noble gas.", "properties": {"valence offset": {"bar": "missed, with a mean error in a change of 0.92 eV, against a bar of 0.35 and 1.76 for predicting no change", "least_change_taken_as_resolved": "0.95 eV"}, "conduction offset": {"bar": "missed, with a mean error in a change of 0.70 eV, against a bar of 0.35 and 1.42 for predicting no change", "least_change_taken_as_resolved": "0.95 eV"}}}, "known_limit": "Our DFT code often warns that a k-mesh, which is shifted off Γ, lacks the crystal's symmetry. For 107 bulk crystals with that warning, the HSE06 gaps were within 0.1 eV of VASP's. Its effect on the slabs is untested.", "warnings": ["HSE06 can miss a magnet's gap by over 1 eV. It makes those of iron(III)'s and chromium(III)'s oxides too wide, and those of manganese(II)'s compounds too narrow.", "The 4f electrons of Pr are held in the core, as for a trivalent atom, by pslibrary's PAW files with an added f projector that was set by agreement with VASP.", "In real PrOI, 4f levels can lie inside this gap, which may then be narrower by over 1 eV, with a higher valence edge, and neither code has them.", "Nothing tests how far the two crystals would react in time, or whether this interface could be grown. Other faces, endings or oxygen contents can give very different values."], "substrate": {"formula": "NiO", "space_group": "Fm-3m", "lattice_lengths_A": [4.149, 4.149, 4.149], "face": "(100)", "cells_in_the_ending": 1, "outer_planes_before_relaxing": "Ni₂O₂, Ni₂O₂ at 2.1 Å", "on_the_relaxed_bare_face": "each element's outermost atom lies at a depth of 0.0 Å for O and 0.0 Å for Ni", "space_group_note": "The group is that without the spins. The cell was relaxed in a magnetic order of lower symmetry.", "hse06_gap_eV": 4.63, "r2scan_rvv10_gap_without_spin_orbit_coupling_eV": 2.4, "spin_orbit_coupling_included": false, "bare_ionisation_energy_eV": 6.06, "bare_electron_affinity_eV": 1.43}, "film": {"formula": "PrOI", "space_group": "P4/nmm", "lattice_lengths_A": [4.105, 4.105, 9.232], "face": "(001)", "cells_in_the_ending": 1, "outer_planes_before_relaxing": "I, Pr at 1.9 Å", "on_the_relaxed_bare_face": "each element's outermost atom lies at a depth of 0.0 Å for I, 1.9 Å for Pr and 3.0 Å for O", "note": "The lattice lengths are the unstrained crystal's, and the bare levels the strained film's.", "hse06_gap_eV": 4.32, "r2scan_rvv10_gap_without_spin_orbit_coupling_eV": 4.03, "spin_orbit_coupling_included": true, "bare_ionisation_energy_eV": 6.81, "bare_electron_affinity_eV": 2.48}, "fit": "2 cells of PrOI(001) on 2 of NiO(100), with [1-10] along [01-1], in 34.4 Å² and 96 atoms; the film is strained by +1.2% and +1.0% in the plane and +0.9% along its normal", "values": {"valence_offset_eV": -1.27, "conduction_offset_eV": -1.57, "work_of_separation_J_per_m2": 0.42, "shortest_distance_across_A": 3.17, "interface_dipole_eV": -0.52, "alignment": "staggered (type II), with the lower conduction edge in PrOI and the higher valence edge in NiO"}, "standard_errors": {}, "definitions": {"valence_offset_eV": "The film's valence edge less the substrate's.", "conduction_offset_eV": "The film's conduction edge less the substrate's.", "work_of_separation_J_per_m2": "The energy to part the interface into two relaxed slabs, with the film still strained.", "shortest_distance_across_A": "The shortest distance between an atom of the substrate and one of the film.", "interface_dipole_eV": "How far joining raises the film's levels against the substrate's, from where a common vacuum level puts them."}, "search": ["the learned potential PET-MAD, with D3's dispersion, relaxed 32 placings, and has a work of separation of 0.55 J/m² for this one", "NiO ends, before relaxing and in one cell of its face, in Ni₂O₂, Ni₂O₂ at 2.1 Å", "PrOI ends, before relaxing and in one cell of its face, in I, Pr at 1.9 Å", "the potential has no spin, and was given Mg in place of Ni and La in place of Pr"], "other_endings": [], "bonding": "shortest distance across 3.17 Å (I–Ni, the film's atom first); contacts within 1.17 times their covalent radii and 0.7 Å of both atoms' shortest: none", "magnetism": ["bulk NiO is antiferromagnetic, with 1.6 µB on Ni, which came lowest from 3 collinear starts in VASP's r²SCAN before it was relaxed, by 170 meV for each magnetic atom; longer and non-collinear orders weren't tried, and the real crystal's may differ", "in our DFT code's spheres, which differ from VASP's, its magnetic atoms nearest the interface have 1.5 to 1.6 µB on Ni, against 1.6 µB on Ni at the bare face; inside the slab they have 1.6 µB on Ni", "NiO's cells are counted as magnetic ones, and its slab's moments needn't cancel", "with spins started as in the bulk, the joined cell has 0.0 µB, and its parts 0.0"], "moments_of_the_structures_atoms_bohr_magnetons": [1.56, 0.06, -1.56, -0.06, 1.58, -0.03, -1.58, 0.03, 1.56, -0.0, -1.56, 0.0, 1.57, -0.0, -1.57, 0.0, 1.57, -0.0, -1.57, 0.0, 1.57, 0.0, -1.57, -0.0, 1.56, -0.0, -1.56, 0.0, 1.57, 0.04, -1.57, -0.03, 1.54, -0.06, -1.56, 0.06, 1.56, 0.06, -1.56, -0.06, 1.58, -0.03, -1.58, 0.03, 1.56, -0.0, -1.56, 0.0, 1.57, -0.0, -1.57, 0.0, 1.57, -0.0, -1.57, 0.0, 1.57, 0.0, -1.57, -0.0, 1.56, -0.0, -1.56, 0.0, 1.57, 0.03, -1.57, -0.04, 1.56, -0.06, -1.54, 0.06, -0.0, 0.0, 0.0, 0.0, 0.0, -0.0, -0.0, 0.0, 0.0, 0.0, 0.0, -0.01, -0.0, -0.0, 0.0, 0.0, -0.0, -0.0, 0.0, -0.0, -0.0, -0.0, -0.0, 0.01], "structure": {"cell_A": [[0.0, 5.862, 0.0], [-5.873, 0.0, 0.0], [0.0, 0.0, 50.4]], "symbols": "Ni O Ni O Ni O Ni O Ni O Ni O Ni O Ni O Ni O Ni O Ni O Ni O Ni O Ni O Ni O Ni O Ni O Ni O Ni O Ni O Ni O Ni O Ni O Ni O Ni O Ni O Ni O Ni O Ni O Ni O Ni O Ni O Ni O Ni O Ni O Ni O I Pr O O Pr I I Pr O O Pr I I Pr O O Pr I I Pr O O Pr I", "substrate_atoms": 72, "positions_from_the_learned_potential_A": [[-2.94, 5.84, 7.42], [-1.47, 1.44, 7.4], [-2.94, 2.91, 7.42], [-1.47, 4.37, 7.4], [-1.47, 1.44, 9.52], [-2.94, 2.91, 9.54], [-1.47, 4.37, 9.52], [-2.94, 5.84, 9.53], [-2.94, 2.91, 11.62], [-1.47, 4.37, 11.64], [-2.94, 5.84, 11.62], [-1.47, 1.44, 11.64], [-1.47, 4.37, 13.73], [-2.94, 5.84, 13.73], [-1.47, 1.44, 13.73], [-2.94, 2.91, 13.73], [-2.94, 5.84, 15.8], [-1.47, 1.45, 15.8], [-2.94, 2.91, 15.8], [-1.47, 4.38, 15.8], [-1.47, 1.45, 17.88], [-2.94, 2.92, 17.88], [-1.47, 4.38, 17.88], [-2.94, 5.85, 17.88], [-2.94, 2.92, 20.0], [-1.47, 4.38, 19.96], [-2.94, 5.85, 19.99], [-1.47, 1.45, 19.96], [-1.47, 4.38, 22.1], [-2.94, 5.85, 22.06], [-1.47, 1.45, 22.1], [-2.93, 2.92, 22.06], [-2.93, 5.85, 24.18], [-1.46, 1.45, 24.18], [-2.93, 2.92, 24.24], [-1.47, 4.38, 24.17], [-0.0, 5.84, 7.42], [-4.41, 1.44, 7.4], [-0.0, 2.91, 7.42], [-4.41, 4.37, 7.4], [-4.41, 1.44, 9.52], [-0.0, 2.91, 9.54], [-4.41, 4.37, 9.52], [-0.0, 5.84, 9.53], [-0.0, 2.91, 11.62], [-4.41, 4.37, 11.64], [-0.0, 5.84, 11.62], [-4.41, 1.44, 11.64], [-4.4, 4.37, 13.73], [-5.87, 5.84, 13.73], [-4.4, 1.44, 13.73], [-5.87, 2.91, 13.73], [-5.87, 5.84, 15.8], [-4.4, 1.45, 15.8], [-5.87, 2.91, 15.8], [-4.4, 4.38, 15.8], [-4.4, 1.45, 17.88], [-5.87, 2.92, 17.88], [-4.4, 4.38, 17.88], [-5.87, 5.85, 17.88], [-5.87, 2.92, 19.99], [-4.4, 4.38, 19.96], [-5.87, 5.85, 20.0], [-4.4, 1.45, 19.96], [-4.4, 4.38, 22.1], [-5.87, 5.85, 22.06], [-4.4, 1.45, 22.1], [-5.87, 2.91, 22.06], [-5.87, 5.85, 24.24], [-4.4, 1.45, 24.18], [-5.87, 2.91, 24.18], [-4.4, 4.38, 24.18], [-2.94, 5.82, 43.0], [-2.94, 2.89, 41.07], [-4.41, 1.43, 39.89], [-1.47, 1.43, 39.89], [-2.94, 5.83, 38.69], [-2.94, 2.9, 36.82], [-2.94, 5.82, 33.54], [-2.94, 2.9, 31.67], [-4.41, 1.43, 30.46], [-1.47, 1.43, 30.45], [-2.94, 5.83, 29.3], [-2.94, 2.89, 27.36], [-0.0, 2.89, 43.0], [-0.0, 5.82, 41.07], [-1.47, 4.36, 39.89], [-4.41, 4.36, 39.89], [-0.0, 2.9, 38.69], [-0.0, 5.83, 36.82], [-0.0, 2.89, 33.54], [-0.0, 5.83, 31.67], [-1.47, 4.36, 30.46], [-4.4, 4.36, 30.45], [-0.0, 2.9, 29.3], [-5.87, 5.83, 27.36]], "relaxed_positions_A": [[-2.94, 5.84, 7.42], [-1.47, 1.44, 7.4], [-2.94, 2.91, 7.42], [-1.47, 4.37, 7.4], [-1.47, 1.44, 9.52], [-2.94, 2.91, 9.54], [-1.47, 4.37, 9.52], [-2.94, 5.84, 9.53], [-2.94, 2.91, 11.62], [-1.47, 4.37, 11.64], [-2.94, 5.84, 11.62], [-1.47, 1.44, 11.64], [-1.47, 4.37, 13.73], [-2.94, 5.84, 13.73], [-1.47, 1.44, 13.73], [-2.94, 2.91, 13.73], [-2.94, 5.84, 15.8], [-1.47, 1.45, 15.8], [-2.94, 2.91, 15.8], [-1.47, 4.38, 15.8], [-1.47, 1.45, 17.88], [-2.94, 2.92, 17.88], [-1.47, 4.38, 17.88], [-2.94, 5.85, 17.88], [-2.94, 2.92, 19.97], [-1.47, 4.38, 19.97], [-2.94, 5.85, 19.97], [-1.47, 1.45, 19.97], [-1.47, 4.38, 22.06], [-2.93, 5.85, 22.05], [-1.47, 1.45, 22.06], [-2.93, 2.92, 22.06], [-2.93, 5.86, 24.1], [-1.47, 1.46, 24.12], [-2.93, 2.93, 24.14], [-1.47, 4.39, 24.12], [-0.0, 5.84, 7.42], [-4.41, 1.44, 7.4], [-0.0, 2.91, 7.42], [-4.41, 4.37, 7.4], [-4.41, 1.44, 9.52], [-0.0, 2.91, 9.54], [-4.41, 4.37, 9.52], [-0.0, 5.84, 9.53], [-0.0, 2.91, 11.62], [-4.41, 4.37, 11.64], [-0.0, 5.84, 11.62], [-4.41, 1.44, 11.64], [-4.4, 4.37, 13.73], [-5.87, 5.84, 13.73], [-4.4, 1.44, 13.73], [-5.87, 2.91, 13.73], [-5.87, 5.84, 15.8], [-4.4, 1.45, 15.8], [-5.87, 2.91, 15.8], [-4.4, 4.38, 15.8], [-4.4, 1.45, 17.88], [-5.87, 2.92, 17.88], [-4.4, 4.38, 17.88], [-5.87, 5.85, 17.88], [-5.87, 2.92, 19.97], [-4.4, 4.38, 19.97], [-5.87, 5.85, 19.97], [-4.4, 1.45, 19.97], [-4.4, 4.38, 22.06], [-5.87, 5.85, 22.06], [-4.4, 1.45, 22.06], [-5.87, 2.91, 22.05], [-5.87, 5.86, 24.14], [-4.4, 1.46, 24.12], [-5.87, 2.93, 24.1], [-4.4, 4.39, 24.12], [-2.94, 5.82, 42.85], [-2.94, 2.89, 40.93], [-4.41, 1.43, 39.75], [-1.47, 1.43, 39.74], [-2.94, 5.83, 38.55], [-2.94, 2.89, 36.68], [-2.94, 5.82, 33.4], [-2.94, 2.9, 31.53], [-4.41, 1.43, 30.37], [-1.47, 1.43, 30.37], [-2.94, 5.83, 29.2], [-2.94, 2.9, 27.31], [-0.0, 2.89, 42.85], [-0.0, 5.82, 40.93], [-1.47, 4.36, 39.75], [-4.41, 4.36, 39.74], [-0.0, 2.9, 38.55], [-0.0, 5.83, 36.68], [-0.0, 2.89, 33.4], [-0.0, 5.83, 31.53], [-1.47, 4.36, 30.37], [-4.41, 4.36, 30.37], [-0.0, 2.9, 29.2], [-5.87, 5.83, 27.31]], "largest_force_eV_per_A": 0.061}, "run_times": ["structure search with the learned potential PET-MAD and D3 (96 atoms): 183 s on 16 vCPUs (AMD EPYC).", "r²SCAN+rVV10 potentials and edges of a bulk crystal in our DFT code, 2 runs (4 to 6 atoms): 7 to 8 s each on 16 vCPUs (AMD EPYC, Intel Xeon).", "HSE06 band edges of a bulk crystal in our DFT code (4 atoms): 9 s on 16 vCPUs (AMD EPYC).", "HSE06 band edges of a bulk crystal in our DFT code (6 atoms): 26 s on 16 vCPUs (AMD EPYC).", "r²SCAN+rVV10 relaxation of a slab in our DFT code, 3 runs (24 to 96 atoms): 56 to 1,188 s each on 16 vCPUs (AMD EPYC).", "r²SCAN+rVV10 single point of a slab in our DFT code, 3 runs (24 to 96 atoms): 23 to 393 s each on 16 vCPUs (AMD EPYC, Intel Xeon)."]}